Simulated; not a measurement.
{"formula": "RaZn2P2", "space_group": "I4/mmm", "property": "band gap", "method": {"name": "HSE06, without phonons or spin–orbit coupling, but for the values that name the coupling", "program": "dft", "known_error": "In our tests on 27 semiconductors to which it gave under 1 eV, HSE06 missed the measured gap by 0.2 eV on average."}, "notes": ["HSE06's band edges were sought on its k-mesh, at points where the ground state's bands lie at or near their edges, and where its own levels pointed to a narrower gap. So a place that symmetry doesn't fix is usually taken from those bands, and is only rough.", "The change that spin–orbit coupling makes to the gap is from HSE06 made self-consistent with it.", "Coordinates of k are in the reciprocal axes of the conventional cell.", "The remaining notes are on the crystal's structure and ground state.", "Nearly all the compounds of Ra from which the hull is built are copies of like elements' compounds, so a missing competing phase is likelier than usual."], "structure": {"cell": {"a": 4.047, "c": 13.51}, "sites": [["Ra", "2a", 0, 0, 0], ["Zn", "4d", 0, 0.5, 0.25], ["P", "4e", 0, 0, 0.3553]], "relaxed_in": "r²SCAN", "starting_structure": "a guess, made by putting other elements into another crystal's structure, with its cell estimated from like compounds, by learned potentials and a fit to DFT's volumes"}, "values": {"band_gap_eV": 0.68, "gap_type": "indirect", "valence_top_at": "Γ", "conduction_bottom_at": "zone-boundary point k = (0, 0, 1)", "least_direct_gap_eV": 1.13, "least_direct_gap_at": "near k = (0, 0, 0.67)", "band_gap_with_spin_orbit_eV": 0.64, "least_direct_gap_with_spin_orbit_eV": 1.1}, "ground_state": {"method": "r²SCAN", "program": "dft", "energy_above_hull_meV_per_atom": 0, "band_gap_eV": 0.27, "band_gap_with_spin_orbit_eV": 0.25, "magnetic_order": "none"}, "run_times": {"this_property": ["HSE06 single point with band energies, 2 runs (5 atoms): 6 s (32 k-points, bands at 1 k-point) and 18 s (147 k-points, bands at 2 k-points) on 16 vCPUs (Intel Xeon).", "HSE06+SOC single point with band energies (5 atoms, 32 k-points, bands at 1 k-point): 67 s on 16 vCPUs (AMD EPYC).", "Together these used 24 vCPU-minutes."]}}